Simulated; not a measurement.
{"series": "Adsorption of HCOOH on hydroxylated (0001) faces of semiconductors", "what_changes": "the compound", "about": "These values are gathered from the members' own records, and the series may have further members that aren't given here. A pair of members is compared in the methods that have both. The methods disagree on it if two put it in opposite orders, each by more than any stated margin, and it's otherwise too close to tell if one is within that margin. Signs are counted likewise. A percentage is null where the mean size is within the margin. Agreement between methods doesn't show that they're right.", "quantities": [{"quantity": "adsorption energy, in eV", "methods_and_checks": ["Plane-wave PAW DFT, with one adsorbate in a periodic slab's cell. A learned potential proposed the poses, r²SCAN+rVV10 relaxed the best, and the other functionals took its lowest structure, which they relaxed again on metals and left as it was elsewhere, so another form may be lower in them. Each value is for the lowest structure found in which the adsorbate stays whole, counted from the clean slab and the free adsorbate, and is negative for binding. A member that reacted in every start, or in effect in its lowest structure, is missing. Reactions weren't searched for and no barrier was calculated, so a member with no remark on a lower product may be only metastable too. Members can also differ in their cell, as each one's coverage shows, and unlike surfaces in their slab's thickness and in how fully they're ended."], "members": [{"member": "4H-SiC(0001), with one OH on each top Si atom", "note": "1.0 per nm²; hydrogen-bonded; its class is unchecked against measurements", "r²SCAN+rVV10": -0.63, "rev-vdW-DF2": -0.56, "RPBE-D3": -0.47, "HSE06-D3": -0.59, "ωB97M-V": -0.58}, {"member": "GaN(0001), with OH on three in four of the top Ga atoms and H₂O on the rest", "note": "1.0 per nm²; hydrogen-bonded; counted from a metastable form of the clean slab; its class is unchecked against measurements", "r²SCAN+rVV10": -0.83, "rev-vdW-DF2": -0.74, "RPBE-D3": -0.63, "HSE06-D3": -0.8, "ωB97M-V": -0.72}, {"member": "hydroxylated wurtzite ZnO(0001), with 5.6 bridging OH per nm²", "note": "0.9 per nm²; C bonded to the surface's O at 1.48 Å, hydrogen-bonded, with 5 Zn–O bonds of the slab opened; the search also met a lower product of a reaction, at -2.20 eV in r²SCAN+rVV10; its class is unchecked against measurements", "r²SCAN+rVV10": -1.48, "rev-vdW-DF2": -1.26, "RPBE-D3": -1.14, "HSE06-D3": -1.53, "ωB97M-V": -1.36}], "agreement": {"margin": 0.05, "all methods": {"on_each_member's_sign": {"agree": 3, "disagree": 0}, "on_each_pair's_order": {"agree": 3, "disagree": 0}}, "rev-vdW-DF2 against r²SCAN+rVV10": {"on_each_member's_sign": {"agree": 3, "disagree": 0}, "on_each_pair's_order": {"agree": 3, "disagree": 0}, "mean_difference": 0.127, "mean_absolute_difference_as_percent_of_the_mean_size": 12.9, "mean_absolute_difference_in_changes_between_members_as_percent_of_their_mean_size": 17.6}, "RPBE-D3 against r²SCAN+rVV10": {"on_each_member's_sign": {"agree": 3, "disagree": 0}, "on_each_pair's_order": {"agree": 3, "disagree": 0}, "mean_difference": 0.233, "mean_absolute_difference_as_percent_of_the_mean_size": 23.8, "mean_absolute_difference_in_changes_between_members_as_percent_of_their_mean_size": 21.2}, "HSE06-D3 against r²SCAN+rVV10": {"on_each_member's_sign": {"agree": 3, "disagree": 0}, "on_each_pair's_order": {"agree": 3, "disagree": 0}, "mean_difference": 0.00667, "mean_absolute_difference_as_percent_of_the_mean_size": 4.1, "mean_absolute_difference_in_changes_between_members_as_percent_of_their_mean_size": 10.6}, "ωB97M-V against r²SCAN+rVV10": {"on_each_member's_sign": {"agree": 3, "disagree": 0}, "on_each_pair's_order": {"agree": 3, "disagree": 0}, "mean_difference": 0.0933, "mean_absolute_difference_as_percent_of_the_mean_size": 9.5, "mean_absolute_difference_in_changes_between_members_as_percent_of_their_mean_size": 8.2}}}]}